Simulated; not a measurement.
{"property": "nucleation of a metal on a surface: a small cluster, flat against heaped", "metal": "Fe", "atoms": 3, "substrate": "bare wurtzite ZnO(10-10)", "series": ["Fe clusters on bare wurtzite ZnO(10-10), by the number of atoms", "Clusters of 3 atoms on bare wurtzite ZnO(10-10), by the metal", "Clusters of 3 Fe atoms, by the substrate"], "slab": "The slab was cut from the bulk crystal, with 4 bilayers, of which the lowest 2 are held. Its back is bare and relaxed. Its cell has 128 atoms.", "method": "Plane-wave PAW DFT, with a dipole correction, a 2×2 k-mesh shifted off Γ and 0.03 eV of Gaussian smearing, from which the energies are extrapolated to none. r²SCAN+rVV10 (cutoff 570 eV) chose the structures. PBEsol (510 eV) and rev-vdW-DF2 (510 eV) relaxed those again wherever they give a value, with no wider search. All are on r²SCAN+rVV10's lattice. In the DFT code each final energy had a search for lower electronic states with collinear spins, which doesn't try every magnetic order. There is no spin–orbit, zero-point or thermal term, and no vibrations were calculated. The free atom is in each method's lowest state, which needn't be the real atom's.", "search": "The learned potentials PET-MAD-S v1.6.0 and PET-OMat-S v1.0.0 (with D3) and a third one relaxed 390 random, grown and altered starts, and any that split or came within 4.3 Å of its periodic image was dropped. r²SCAN+rVV10 at 450 eV on a 1×1 k-mesh shifted off Γ began to relax 18 of their low structures, and went on with 8, of which 3 had the full settings. A potential also chose some of the relaxations' steps, but every structure here ends on DFT's own forces (at most 0.06 eV/Å, or 0.08 in the other relaxed methods). In PBEsol and rev-vdW-DF2 the lone adatom is a lower one, at another site or spin than the one that is printed, from a separate search for its diffusion in the same cell. The clusters had no such search, so that is left out of the agreement on the binding's sign.", "definitions": "A cluster is heaped if an atom sits on top of others, or stands over 1.2 Å above one and clearly further from the slab, so an upright one counts. Any other is called flat, and can be tilted, puckered or even three-dimensional. Either may be a saddle. One under which a bond of the slab has parted counts apart, as reacted. Reactions, alloying and defects weren't searched for. But for their difference, the energies are of the lower of flat and heaped, and a positive binding is a gain.", "known_errors": "This method missed our own marks against measurements. In r²SCAN+rVV10, dimers' binding on metals had a median error of 47% (0.09 eV; always guessing the measured median gives 34%), too strong in 6 of 14, with the right sign in 10 of 11 changes over 0.1 eV. Lone atoms' binding, nearly all on metals, had a median error of 26% (0.53 eV; always guessing the measured median gives 15%), too strong in 21 of 26, with the right sign in 48 of 62 changes over 0.1 eV. Whether the flat cluster of six is the lower gave the observed wetting in 50 of 59 pairs, and wrongly said 'wets' in 9 and 'does not wet' in 0, while guessing that metals alone are wetted gets 50. No nitride, silica or passivated face was among these. A search of twice the effort from another seed, on 25 random pairs of this sort, ended over 0.1 eV lower for 8 of 129 structures and as much higher for 1 (by at most 1.2 eV, or 11% of that one's binding against free atoms). It found 6 forms that the first hadn't, and missed 3. With a denser mesh (and a metal one layer thicker) or a wider sheet, the binding per atom of 12 clusters of four against free atoms moved by at most 0.09 eV (2%). Heaped less flat moved by at most 0.11 eV (10% of its mean size), but for one case whose new search missed the lowest heap, by 2.0 eV.", "doubts": ["Some of these results are doubtful; see the notes after them."], "energies_eV": {"heaped less flat, for the whole cluster (positive if flat is lower)": {"r²SCAN+rVV10": 0.85, "PBEsol": 1.04, "rev-vdW-DF2": 0.9}, "binding per atom, against lone adatoms": {"r²SCAN+rVV10": 0.41, "PBEsol": 0.6, "rev-vdW-DF2": 0.6}, "binding of the last atom, against a lone adatom": {"r²SCAN+rVV10": 0.7, "PBEsol": 1.34, "rev-vdW-DF2": 1.38}, "energy per atom over the bulk metal": {"r²SCAN+rVV10": 1.84, "PBEsol": 2.03, "rev-vdW-DF2": 1.8}, "binding per atom, against free atoms": {"r²SCAN+rVV10": 3.04, "PBEsol": 3.63, "rev-vdW-DF2": 3.24}}, "agreement_on_the_sign": {"heaped less flat, for the whole cluster (positive if flat is lower)": "all 3 methods agree"}, "reacted_over_the_lowest_intact_in_r²SCAN+rVV10_eV": -0.52, "structures_in_r²SCAN+rVV10": {"surface_cell_ang": [[12.9, 0.0], [0.0, 10.39]], "flat": {"shape": "planar", "raised_atoms": 0, "distances_between_neighbours_ang": [2.28, 2.32, 2.35], "each_atom's_nearest_in_the_slab_ang": ["Zn 2.54, Zn 2.56", "O 1.93", "O 1.93"], "heights_over_the_clean_slab's_highest_atom_but_H_ang": [2.1, 1.53, 1.55], "largest_move_of_a_slab_atom_but_H_ang": 0.53, "bader_charge_e": 0.95, "atoms'_Hirshfeld_moments_muB": [3.3, 3.2, 3.3], "moment_of_the_cell_muB": 10.0, "highest_filled_and_lowest_empty_level_on_the_mesh_from_the_vacuum_eV": [-3.97, -3.69], "binding_within_the_cluster_lifted_off_and_frozen_eV": 4.28, "binding_of_that_frozen_cluster_to_the_slab_eV": 4.84, "distance_to_its_periodic_image_ang": 8.6, "atoms_from_its_middle_ang": ["Fe 0.03 1.27 0.38", "Fe 1.16 -0.64 -0.20", "Fe -1.19 -0.63 -0.18"], "nearest_slab_atoms_ang": ["O 1.61 -1.76 -1.70", "O -1.57 -1.75 -1.70", "Zn 1.64 1.53 -1.57", "Zn -1.58 1.52 -1.60", "Zn 0.02 -0.99 -2.73", "O 0.03 0.92 -2.76", "Zn -3.25 -1.06 -2.59", "Zn 3.29 -1.06 -2.58"]}, "heaped": {"shape": "planar", "raised_atoms": 1, "distances_between_neighbours_ang": [2.3, 2.31, 2.33], "each_atom's_nearest_in_the_slab_ang": ["O 3.87", "O 1.89", "O 1.89"], "heights_over_the_clean_slab's_highest_atom_but_H_ang": [3.45, 1.49, 1.47], "largest_move_of_a_slab_atom_but_H_ang": 0.51, "bader_charge_e": 0.81, "atoms'_Hirshfeld_moments_muB": [3.7, 3.1, 3.0], "moment_of_the_cell_muB": 10.0, "highest_filled_and_lowest_empty_level_on_the_mesh_from_the_vacuum_eV": [-4.13, -3.6], "binding_within_the_cluster_lifted_off_and_frozen_eV": 4.29, "binding_of_that_frozen_cluster_to_the_slab_eV": 3.99, "distance_to_its_periodic_image_ang": 10.4, "atoms_from_its_middle_ang": ["Fe -0.02 -0.18 1.31", "Fe 1.17 0.08 -0.64", "Fe -1.15 0.10 -0.67"], "nearest_slab_atoms_ang": ["O -1.66 -1.03 -2.10", "O 1.59 -1.05 -2.11", "Zn 1.44 2.24 -2.01", "Zn -1.55 2.26 -2.03", "Zn -0.02 -0.32 -3.14", "O -0.05 1.60 -3.21", "Zn 3.26 -0.34 -3.02", "Zn -3.33 -0.34 -3.01"]}, "reacted": {"shape": "a line", "distances_between_neighbours_ang": [2.27, 2.47], "each_atom's_nearest_in_the_slab_ang": ["O 1.87", "O 1.76", "O 1.75, O 1.84"], "heights_over_the_clean_slab's_highest_atom_but_H_ang": [1.42, 1.16, 1.36], "slab_bonds_parted": {"O–Zn": 3}, "largest_move_of_a_slab_atom_but_H_ang": 2.95, "bader_charge_e": 1.62, "atoms'_Hirshfeld_moments_muB": [3.3, 2.3, -3.1], "moment_of_the_cell_muB": 2.0, "highest_filled_and_lowest_empty_level_on_the_mesh_from_the_vacuum_eV": [-4.99, -4.2], "distance_to_its_periodic_image_ang": 8.5, "atoms_from_its_middle_ang": ["Fe -2.20 -0.70 0.11", "Fe -0.12 0.19 -0.16", "Fe 2.32 0.51 0.05"], "nearest_slab_atoms_ang": ["O 0.94 0.86 1.08", "O 3.11 -0.45 -1.31", "O -3.46 -0.52 -1.26", "Zn 1.18 0.16 -2.28", "Zn -0.34 -2.02 -1.35", "Zn -1.65 0.20 -2.21", "Zn -0.25 2.61 -1.37", "Zn -3.40 -2.43 -1.62", "Zn 2.92 2.83 -1.41", "O 1.41 2.11 -2.40", "Zn 4.72 0.24 -2.21", "Zn 2.90 -2.32 -1.65"]}}, "lone_adatom": {"binding_against_the_free_atom_eV": {"r²SCAN+rVV10": 2.63, "PBEsol": 3.02, "rev-vdW-DF2": 2.63}, "in_r²SCAN+rVV10": {"each_atom's_nearest_in_the_slab_ang": ["O 1.88"], "heights_over_the_clean_slab's_highest_atom_but_H_ang": [1.52], "largest_move_of_a_slab_atom_but_H_ang": 0.51, "bader_charge_e": 0.46, "atoms'_Hirshfeld_moments_muB": [3.8], "moment_of_the_cell_muB": 4.0, "highest_filled_and_lowest_empty_level_on_the_mesh_from_the_vacuum_eV": [-4.9, -3.94]}}, "free_atom's_unpaired_electrons": {"r²SCAN+rVV10": 4.0, "PBEsol": 4.0, "rev-vdW-DF2": 4.0, "HSE06+D3(BJ)": 4.0}, "bulk_metal_cohesive_energy_eV": {"r²SCAN+rVV10": 4.88, "PBEsol": 5.66, "rev-vdW-DF2": 5.03}, "clean_slab_in_r²SCAN+rVV10": {"band_edges_from_the_vacuum_on_a_2x2_mesh_through_Gamma_eV": [-5.91, -4.65]}, "other_runs": "Those of the lone adatom, the clean slab and the other references are in this pair's record of two atoms, and each smaller cluster's in its own.", "notes_on_the_results": {"doubts": ["The lone adatom is only metastable. A separate search found one that stretches or opens a bond of the surface, and is more strongly bound by 0.80 eV in r²SCAN+rVV10 (23% of its binding).", "With 2 and 3 Fe a reacted structure lies lower in r²SCAN+rVV10, so the intact ones that the energies use are only metastable.", "The program questioned the state or energy of the flat cluster of 2 in HSE06+D3(BJ) (gap_may_close)."]}, "run_times": ["relaxations with a learned potential, and not DFT, 4 runs (131 atoms): 1 to 15 s each on one shared H100.", "search for a cluster's structures on the learned potential PET-MAD-S v1.6.0 (131 atoms): 812 s on 8 vCPUs (AMD EPYC).", "search for a cluster's structures on the learned potential PET-OMat-S v1.0.0 (131 atoms): 770 s on 8 vCPUs (AMD EPYC).", "r²SCAN+rVV10 points of a first look at a cluster, in the DFT code, 9 runs (131 atoms): 12 to 23 s each on one H100.", "r²SCAN+rVV10 points of a first look at a cluster (first steps chosen on PET-MAD-S v1.6.0, corrected to them), in the DFT code, 5 runs (131 atoms): 22 to 39 s each on one H100.", "r²SCAN+rVV10 points of a first look at a cluster (first steps chosen on PET-OMat-S v1.0.0, corrected to them), in the DFT code, 4 runs (131 atoms): 22 to 39 s each on one H100.", "r²SCAN+rVV10 points that relax a cluster, in the DFT code, 2 runs (131 atoms): 14 to 15 s each on one H100.", "r²SCAN+rVV10 points that relax a cluster (first steps chosen on PET-OMat-S v1.0.0, corrected to them), in the DFT code, 4 runs (131 atoms): 25 to 50 s each on one H100.", "r²SCAN+rVV10 points that relax a cluster (first steps chosen on PET-MAD-S v1.6.0, corrected to them), in the DFT code, 2 runs (131 atoms): 44 to 51 s each on one H100.", "r²SCAN+rVV10 points that relax a cluster, with the search for lower states (first steps chosen on PET-OMat-S v1.0.0, corrected to them), in the DFT code, 2 runs (131 atoms): 68 to 69 s each on one H100.", "r²SCAN+rVV10 points that relax a cluster, with the search for lower states (first steps chosen on PET-MAD-S v1.6.0, corrected to them), in the DFT code (131 atoms): 161 s on one H100.", "PBEsol points that relax a cluster, with the search for lower states (first steps chosen on PET-OMat-S v1.0.0, corrected to them), in the DFT code, 2 runs (131 atoms): 45 to 52 s each on one H100.", "rev-vdW-DF2 points that relax a cluster, with the search for lower states (first steps chosen on PET-OMat-S v1.0.0, corrected to them), in the DFT code, 2 runs (131 atoms): 56 to 74 s each on one H100.", "r²SCAN+rVV10 single points of a cluster lifted off its slab, with the search for lower states, in the DFT code, 2 runs (3 atoms): 18 to 20 s each on one H100."]}